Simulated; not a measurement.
{"property": "segregation of a dopant, solute or vacancy to a planar fault", "host": "RuAl", "host_structure": "B2", "fault": "top of the slip by [0 0 1] on (1 1 0)", "guest": "Cu on a site of Al", "series": ["Guests on sites of Al at the top of the slip by [0 0 1] on (1 1 0) in B2 RuAl"], "definition": "A segregation energy is that of the cell with the guest at a site, less that with it at the reference, 9.5 Å from the fault's middle. A negative one means that the fault binds the guest. The crystal has slipped by 0.50 of the vector, where its energy is highest, so a negative one lowers the barrier to slip.", "method": "r²SCAN, with plane waves and PAW, in a fixed periodic cell of 120 sites, in which the faults lie 21 Å apart and the guest 8.4 Å from its images. The learned potential PET-MAD, which knows no charge, relaxed 15 starts, with the guest or its neighbours pushed off each site. r²SCAN relaxed every atom, from each ideal site, keeping each start's symmetry, with each atomic plane's centre held sideways. The plane waves faded out smoothly about a cutoff of 450 eV, with Gaussian smearing of 0.2 eV, and energies are taken to zero width. It was relaxed on 3×3×1 k-points, and its energy is on 9×8×3. The DFT code's search for lower electronic states ran on each final structure, on the coarser mesh, and included magnetic ones. PBEsol and RPBE repeated the main sites as single points on r²SCAN's structures, at 360 and 360 eV. The structures were scaled by 0.998 for PBEsol and 1.013 for RPBE, which brings the pure host to that functional's own volume. There is no spin–orbit coupling, and no vibration or temperature. Neighbours are listed out to 3.15 Å, or to 1.22 times the nearest one's distance if that is more.", "known_errors": "These segregation energies haven't been checked against measurements. Wider or longer cells, or denser k-meshes, moved the energies of ten substitutional solutes in nonmagnetic elemental metals by 0.005 eV (5%) on average, and at most by 0.02. Larger cells weren't tried in compounds. A search with three times the starts and no symmetry changed one of 13 cases drawn at random, none of them an interstitial, by over 0.01 eV. That was Ni in TiN, by 0.06, which can leave its site in several directions. A metal's expansion is an estimate, corrected by the finer mesh's stress and a guessed stiffness, and can differ by 0.05 Å from its relaxed structure's.", "doubts": ["Some of these results are doubtful; see the notes after them."], "segregation_energy_on_the_site_nearest_the_fault's_middle_eV": {"r2SCAN": 0.344, "PBEsol": 0.294, "RPBE": 0.254}, "agreement": "The methods agree on the sign. They span 0.09, or 30% of their mean size.", "lowest_site_near_the_fault": {"height_ang": -3.13, "segregation_energy_eV": {"r2SCAN": 0.012, "PBEsol": -0.036, "RPBE": -0.053}}, "sites": [{"height_ang": -1.22, "segregation_energy_eV": {"r2SCAN": 0.344, "PBEsol": 0.294, "RPBE": 0.254}, "r2SCAN": {"without_the_guest": {"neighbours_ang": "1 Ru at 2.441, 2 Ru at 2.470, 4 Ru at 2.602, 2 Al at 2.848, 2 Al at 2.983", "bader_charge_e": 1.98, "moment_muB": -0.01}, "neighbours_ang": "1 Ru at 2.433, 2 Ru at 2.512, 4 Ru at 2.605, 2 Al at 2.890, 2 Al at 2.954", "move_off_the_site_ang": 0.07, "bader_charge_e": -0.01, "moment_muB": 0.08, "segregation_on_the_coarser_mesh_eV": 0.316}}, {"height_ang": -3.13, "segregation_energy_eV": {"r2SCAN": 0.012, "PBEsol": -0.036, "RPBE": -0.053}, "r2SCAN": {"without_the_guest": {"neighbours_ang": "4 Ru at 2.584, 2 Ru at 2.595, 2 Ru at 2.675, 2 Al at 2.848, 2 Al at 2.983, 2 Al at 3.021", "bader_charge_e": 2.11, "moment_muB": -0.0}, "neighbours_ang": "4 Ru at 2.576, 1 Ru at 2.597, 1 Ru at 2.602, 2 Ru at 2.644, 2 Al at 2.770, 1 Al at 2.992, 1 Al at 3.003, 2 Al at 3.094", "move_off_the_site_ang": 0.07, "bader_charge_e": 0.05, "moment_muB": 0.03, "segregation_on_the_coarser_mesh_eV": -0.019}}, {"height_ang": -5.3, "segregation_energy_eV": {"r2SCAN": 0.024}, "r2SCAN": {"without_the_guest": {"neighbours_ang": "4 Ru at 2.580, 4 Ru at 2.584, 2 Al at 2.957, 2 Al at 2.983, 2 Al at 3.021", "bader_charge_e": 2.12, "moment_muB": 0.0}, "neighbours_ang": "2 Ru at 2.552, 2 Ru at 2.557, 2 Ru at 2.562, 2 Ru at 2.569, 2 Al at 2.961, 1 Al at 2.994, 1 Al at 3.005, 2 Al at 3.033", "move_off_the_site_ang": 0.01, "bader_charge_e": 0.07, "moment_muB": 0.0, "segregation_on_the_coarser_mesh_eV": -0.003}}, {"height_ang": -7.37, "segregation_energy_eV": {"r2SCAN": -0.018}, "r2SCAN": {"without_the_guest": {"neighbours_ang": "6 Ru at 2.585, 2 Ru at 2.592, 2 Al at 2.957, 2 Al at 2.983, 2 Al at 3.002", "bader_charge_e": 2.11, "moment_muB": 0.0}, "neighbours_ang": "5 Ru at 2.559, 3 Ru at 2.566, 2 Al at 2.969, 2 Al at 2.998, 2 Al at 3.011", "move_off_the_site_ang": 0.0, "bader_charge_e": 0.06, "moment_muB": 0.01, "segregation_on_the_coarser_mesh_eV": -0.057}}, {"height_ang": -9.51, "role": "the reference", "stands_at_eV": 0.0, "r2SCAN": {"without_the_guest": {"neighbours_ang": "8 Ru at 2.582, 2 Al at 2.969, 2 Al at 2.983, 2 Al at 3.002", "bader_charge_e": 2.12, "moment_muB": -0.0}, "neighbours_ang": "3 Ru at 2.556, 5 Ru at 2.561, 2 Al at 2.970, 2 Al at 2.997, 2 Al at 3.016", "move_off_the_site_ang": 0.0, "bader_charge_e": 0.06, "moment_muB": 0.0}}], "clean_fault_r2SCAN": {"energy_mJ_per_m2": 1130, "expansion_along_the_normal_ang": 0.31, "volume_for_each_site_ang3": 13.47}, "perfect_crystal_r2SCAN": {"space_group": "Pm-3m (221)", "unstrained_cell_to_which_the_indices_refer": {"a_ang": 2.983, "b_ang": 2.983, "c_ang": 2.983, "alpha": 90.0, "beta": 90.0, "gamma": 90.0}, "bulk_modulus_at_fixed_shape_and_sites_GPa": 220}, "structures_r2SCAN": {"about": "The atoms are those nearest the guest, in Å from it, with z along the fault's normal.", "cell_ang": [[0.0, 8.438, 0.0], [-8.95, 0.0, 0.0], [-1.492, 0.0, 21.407]], "at_a_height_of_-1.22_ang": ["Cu 0.000 0.000 0.000", "Ru 0.004 0.000 2.433", "Ru -1.470 0.000 -2.037", "Ru 1.469 0.000 -2.037", "Ru 1.497 2.119 0.226", "Ru 1.497 -2.119 0.226", "Ru -1.499 2.120 0.225", "Ru -1.499 -2.120 0.225", "Al 0.000 2.110 -1.975", "Al 0.000 -2.110 -1.975", "Al -2.952 0.000 -0.069", "Al 2.953 0.000 -0.070", "Al -1.485 2.107 2.671", "Al -1.485 -2.107 2.671", "Al 1.485 2.110 2.672", "Al 1.485 -2.110 2.672", "Ru 2.973 0.000 2.369", "Ru -2.974 0.000 2.370", "Al 2.984 2.106 -1.991", "Al 2.984 -2.106 -1.991", "Al 0.000 0.000 -4.161", "Al -2.984 2.106 -1.993", "Al -2.984 -2.106 -1.993", "Al 0.000 4.219 -0.060"], "at_the_reference": ["Cu 0.000 0.000 0.000", "Ru -1.487 0.000 2.078", "Ru 1.485 0.000 2.080", "Ru -1.483 0.000 -2.085", "Ru 1.484 0.000 -2.088", "Ru 1.483 2.088 0.025", "Ru 1.483 -2.088 0.025", "Ru -1.484 2.088 0.027", "Ru -1.484 -2.088 0.027", "Al -0.001 2.116 -2.084", "Al -0.001 -2.116 -2.084", "Al 2.995 0.000 -0.002", "Al -2.998 0.000 -0.003", "Al 0.000 2.117 2.149", "Al 0.000 -2.117 2.149", "Al -0.002 0.000 4.201", "Al 2.981 2.109 -2.079", "Al 2.981 -2.109 -2.079", "Al -2.982 2.107 -2.079", "Al -2.982 -2.107 -2.079", "Al -0.001 4.219 -0.001", "Al -0.001 0.000 -4.221", "Al 2.982 2.108 2.140", "Al 2.982 -2.108 2.140", "Al -2.985 2.109 2.140", "Al -2.985 -2.109 2.140"]}, "notes_on_the_results": {"doubts": ["r²SCAN gave the host's atoms moments of up to 0.5 μB, though it isn't a magnet, and magnetised the fault even without a guest. It tends to overstate metals' magnetism.", "This is the straight path's top. Without a guest, a path that relaxes sideways is 9% lower in r²SCAN."]}, "run_times": ["r²SCAN relaxation of the perfect crystal, in the DFT code (2 atoms): 15 s on 8 vCPUs (AMD EPYC).", "r²SCAN single points of the perfect crystal, in the DFT code (20 atoms): 61 s on 8 vCPUs (AMD EPYC).", "r²SCAN relaxations and single points along a slip, in the DFT code (20 atoms): 681 s on 16 vCPUs (AMD EPYC).", "a search of a guest's sites and forms on the learned potential PET-MAD (120 atoms): 41 s on 16 vCPUs (AMD EPYC).", "r²SCAN runs of the wide cell without a guest, in the DFT code, 2 runs (120 atoms): 224 to 501 s each on 16 vCPUs (AMD EPYC 9755, Intel Xeon).", "r²SCAN relaxation and single point of a guest at one site, in the DFT code, 5 runs (120 atoms): 2,045 to 4,081 s each on 32 vCPUs (AMD EPYC, AMD EPYC 9755, Intel Xeon).", "PBEsol search for the perfect crystal's volume, in the DFT code (2 atoms): 6 s on 8 vCPUs (AMD EPYC).", "PBEsol single points on r²SCAN's structures, in the DFT code, 2 runs (120 atoms): 507 to 628 s each on 32 vCPUs (AMD EPYC 9755).", "PBEsol single points on r²SCAN's structures, in the DFT code (120 atoms): 29 s on one H100.", "RPBE search for the perfect crystal's volume, in the DFT code (2 atoms): 9 s on 8 vCPUs (AMD EPYC).", "RPBE single points on r²SCAN's structures, in the DFT code, 3 runs (120 atoms): 767 to 988 s each on 32 vCPUs (AMD EPYC 9755)."]}